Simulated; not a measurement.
{"material": "R-3m SnSb₂Te₄(0001) on Fm-3m Li₂Se(111)", "family": "junctions of semiconductors and insulators", "design": {"substrate": "Li2Se", "film": "SnSb2Te4", "fit": 1}, "method": "One abrupt interface between two stoichiometric slabs in vacuum, at 0 K, with the film strained to the substrate. Indices are on the axes of each space group's standard setting. Each crystal was relaxed beforehand in r²SCAN+rVV10 in VASP. The learned potential PET-MAD ranked its faces and endings, and with D3 chose the arrangement, and but for magnetic metals and some other magnets set the film's thinning and inner displacements and each slab's far face, which DFT holds as they are. r²SCAN+rVV10 in our DFT code (PAW, 480 eV, dipole correction) relaxed up to 6 Å on each side of the interface, and the same atoms of each slab alone, for up to three pairs of endings. The values are those of the pair with the highest work of separation less the cost of its two cuts, which is the potential's less what the bare slabs gain in DFT. Band edges are those of the unstrained bulk crystals in HSE06, plus any spin–orbit shift from r²SCAN in VASP, lined up by the atoms' potentials in each slab's middle, and followed to the interface along any field there.", "check_against_measurements": {"summary": "The valence offsets were compared with published measurements on 103 pairs, whatever face was measured, and the conduction offsets on 40, many of them derived from measured gaps. They were 0.91 and 0.93 eV off (root mean square). Half of the valence offsets were within 0.38 eV, but 19 missed by over 1 eV, and the worst by 3.9 eV. Sorted afterwards, those with a face that is said to be made neutral by a partly filled plane, or with a warning of a field, did no better than predicting no change, and those with a gap of over 6 eV were about 1.2 eV off. The work and the dipole are unchecked. About a fifth of the library was added after this comparison: most of its magnets, ordered alloys and semimetals, every crystal of over 24 atoms, and those with Pr, Nd or a noble gas.", "properties": {"valence offset": {"bar": "missed, with a mean error in a change of 0.92 eV, against a bar of 0.35 and 1.76 for predicting no change", "least_change_taken_as_resolved": "0.95 eV"}, "conduction offset": {"bar": "missed, with a mean error in a change of 0.70 eV, against a bar of 0.35 and 1.42 for predicting no change", "least_change_taken_as_resolved": "0.95 eV"}}}, "known_limit": "Our DFT code often warns that a k-mesh, which is shifted off Γ, lacks the crystal's symmetry. For 107 bulk crystals with that warning, the HSE06 gaps were within 0.1 eV of VASP's. Its effect on the slabs is untested.", "warnings": ["Spin–orbit coupling may close or invert SnSb₂Te₄'s gap, which these edges don't allow for, so they may be out by a few tenths of an eV.", "Nothing tests how far the two crystals would react in time, or whether this interface could be grown. Other faces, endings or oxygen contents can give very different values."], "substrate": {"formula": "Li2Se", "space_group": "Fm-3m", "lattice_lengths_A": [5.954, 5.954, 5.954], "face": "(111)", "cells_in_the_ending": 1, "outer_planes_before_relaxing": "Li, Se at 0.9 Å, Li at 1.7 Å", "on_the_relaxed_bare_face": "each element's outermost atom lies at a depth of 0.0 Å for Li and 0.7 Å for Se", "hse06_gap_eV": 3.68, "r2scan_rvv10_gap_without_spin_orbit_coupling_eV": 3.4, "spin_orbit_coupling_included": true, "bare_ionisation_energy_eV": 4.91, "bare_electron_affinity_eV": 1.23}, "film": {"formula": "SnSb2Te4", "space_group": "R-3m", "lattice_lengths_A": [4.333, 4.333, 42.31], "face": "(0001)", "cells_in_the_ending": 1, "outer_planes_before_relaxing": "Te, Sb at 1.7 Å", "on_the_relaxed_bare_face": "each element's outermost atom lies at a depth of 0.0 Å for Te, 1.7 Å for Sb and 5.7 Å for Sn", "note": "The lattice lengths are the unstrained crystal's, and the bare levels the strained film's.", "hse06_gap_eV": 0.22, "r2scan_rvv10_gap_without_spin_orbit_coupling_eV": 0.43, "spin_orbit_coupling_included": true, "bare_ionisation_energy_eV": 4.63, "bare_electron_affinity_eV": 4.41}, "fit": "1 cell of SnSb₂Te₄(0001) on 1 of Li₂Se(111), with [2-1-10] along [10-1], in 15.3 Å² and 32 atoms; the film is strained by −2.8% and −2.8% in the plane and +3.4% along its normal", "values": {"valence_offset_eV": 0.63, "conduction_offset_eV": -2.83, "work_of_separation_J_per_m2": 0.31, "shortest_distance_across_A": 3.48, "interface_dipole_eV": 0.36, "alignment": "straddling (type I), with the lower conduction edge in SnSb₂Te₄ and the higher valence edge in SnSb₂Te₄"}, "standard_errors": {}, "definitions": {"valence_offset_eV": "The film's valence edge less the substrate's.", "conduction_offset_eV": "The film's conduction edge less the substrate's.", "work_of_separation_J_per_m2": "The energy to part the interface into two relaxed slabs, with the film still strained.", "shortest_distance_across_A": "The shortest distance between an atom of the substrate and one of the film.", "interface_dipole_eV": "How far joining raises the film's levels against the substrate's, from where a common vacuum level puts them."}, "search": ["the learned potential PET-MAD, with D3's dispersion, relaxed 32 placings, and has a work of separation of 0.45 J/m² for this one", "Li₂Se ends, before relaxing and in one cell of its face, in Li, Se at 0.9 Å, Li at 1.7 Å", "SnSb₂Te₄ ends, before relaxing and in one cell of its face, in Te, Sb at 1.7 Å"], "other_endings": [], "bonding": "shortest distance across 3.48 Å (Te–Li, the film's atom first); contacts within 1.17 times their covalent radii and 0.7 Å of both atoms' shortest: none", "structure": {"cell_A": [[4.21, 0.0, 0.0], [-2.105, 3.646, 0.0], [0.0, 0.0, 60.48]], "symbols": "Li Se Li Li Se Li Li Se Li Li Se Li Li Se Li Li Se Li Te Sb Te Sn Te Sb Te Te Sb Te Sn Te Sb Te", "substrate_atoms": 18, "positions_from_the_learned_potential_A": [[0.0, 0.0, 6.69], [2.11, 1.22, 7.37], [0.0, 2.44, 8.26], [2.1, 1.21, 9.95], [-0.0, 2.43, 10.83], [0.0, 0.0, 11.67], [0.0, 2.43, 13.39], [0.0, 0.0, 14.25], [2.1, 1.22, 15.1], [0.0, 0.0, 16.82], [2.1, 1.22, 17.68], [0.0, 2.43, 18.54], [2.1, 1.22, 20.26], [-0.0, 2.43, 21.1], [4.21, 0.0, 21.97], [-0.01, 2.43, 23.69], [4.2, 0.0, 24.53], [2.1, 1.22, 25.36], [2.1, 1.26, 53.79], [0.0, 2.48, 52.07], [0.0, 0.04, 50.03], [2.11, 1.26, 48.09], [0.0, 2.47, 46.15], [0.0, 0.04, 44.12], [2.11, 1.26, 42.4], [0.0, 2.47, 39.2], [0.0, 0.04, 37.49], [2.11, 1.26, 35.45], [0.0, 2.47, 33.51], [-0.0, 0.04, 31.57], [2.11, 1.26, 29.54], [-0.0, 2.47, 27.8]], "relaxed_positions_A": [[0.0, 0.0, 6.69], [2.11, 1.22, 7.37], [0.0, 2.44, 8.26], [2.1, 1.21, 9.95], [-0.0, 2.43, 10.83], [0.0, 0.0, 11.67], [0.0, 2.43, 13.39], [0.0, 0.0, 14.25], [2.1, 1.22, 15.1], [0.0, 0.0, 16.82], [2.1, 1.22, 17.68], [0.0, 2.43, 18.54], [2.1, 1.22, 20.26], [-0.0, 2.43, 21.11], [4.21, 0.0, 21.98], [-0.0, 2.43, 23.68], [4.21, 0.0, 24.57], [2.1, 1.22, 25.33], [2.1, 1.26, 53.82], [-0.0, 2.47, 52.1], [-0.0, 0.03, 50.06], [2.11, 1.25, 48.13], [0.0, 2.47, 46.18], [0.0, 0.03, 44.15], [2.11, 1.25, 42.43], [0.0, 2.47, 39.23], [0.0, 0.04, 37.52], [2.11, 1.25, 35.48], [0.0, 2.47, 33.54], [-0.0, 0.04, 31.59], [2.11, 1.25, 29.58], [-0.0, 2.47, 27.85]], "largest_force_eV_per_A": 0.027}, "run_times": ["structure search with the learned potential PET-MAD and D3 (32 atoms): 72 s on 16 vCPUs (Intel Xeon).", "r²SCAN+rVV10 potentials and edges of a bulk crystal in our DFT code, 2 runs (3 to 7 atoms): 6 to 9 s each on 16 vCPUs (AMD EPYC).", "HSE06 band edges of a bulk crystal in our DFT code, 2 runs (3 to 7 atoms): 5 to 11 s each on 16 vCPUs (AMD EPYC).", "r²SCAN+rVV10 relaxation of a slab in our DFT code, 3 runs (14 to 32 atoms): 34 to 157 s each on 16 vCPUs (Intel Xeon).", "r²SCAN+rVV10 single point of a slab in our DFT code, 3 runs (14 to 32 atoms): 12 to 69 s each on 16 vCPUs (Intel Xeon)."]}